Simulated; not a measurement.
{"film": "amorphous In–Ga–Zn oxide (In:Ga:Zn = 1:1:2)", "defect": "an added H₂ molecule", "series": "H₂ molecules in amorphous In–Ga–Zn oxide (In:Ga:Zn = 1:1:2), from site to site", "method": "Plane-wave PAW DFT in our DFT code, at the one k-point (¼, ¼, ¼) and at the film's own fixed lattice. r²SCAN found the structures, with the middle of a smooth cutoff at 330 eV in the searches and then at 540 eV. HSE06, DD-PBE0 and HISS are single points at those structures, at 510 eV. DD-PBE0 has 1/ε∞ = 0.28 of exact exchange, by the film's calculated ε∞, and HISS is a double range-separated hybrid. An even number of electrons was relaxed without spin, and then tested for a lower magnetic state in r²SCAN, but in the hybrids only at saddles with a narrow gap. \"HSE06, relaxed\" is no single point, but has each structure converged again in HSE06. At each charge DFT relaxed starting structures about the site, and for a full shell that stayed there a learned potential proposed more. The lowest form at the site was taken, which needn't be the lowest in the cell. Where hops were searched, it then settled, step by step, into any lower minimum that it reaches with its electrons kept, either over less than 0.2 eV or, if that minimum is no hop away, by a way no higher than its lowest hop. Values are for the settled form unless they say otherwise. Only intact H₂ was searched, and a split pair may lie lower. Its turning is treated as a harmonic vibration, which is crude in a wide void. A hop moves an O or H by over 1.5 Å to another site, or changes what an H is bonded to. It keeps any trapped electrons at every minimum and saddle on its way, and in r²SCAN has a barrier back of at least 0.15 eV. Its barrier is r²SCAN's highest saddle over the start, with no zero-point energy or correction for images. Where it has several, those within 0.1 eV of that one were tested too, and some lower ones, as where its prefactor is large. Its rate adds the waiting time over any of them that lengthens the wait by a quarter or more in some method. An untested one may still be the slowest. A rate is along that one way, and counts no time in any minimum but the start. A hop's end may fall further. A single hop may be undone, so these aren't the activation energies of diffusion. Climbing-image nudged elastic bands (NEBs) ran towards the likeliest neighbouring minima. A saddle was sought at each hump, and any that converged was relaxed down both sides, until saddles, or NEBs with no hump, joined the two ends, or a few rounds had run. The lowest hops found are given, with each sort of end in turn. Rates are from harmonic transition-state theory with quantum modes and no thermal expansion, times Skodje and Truhlar's tunnelling factor for a parabolic barrier. A prefactor is one saddle's rate divided by exp(−barrier/kT), so it includes the zero-point energy, which the barrier leaves out. Every method's rate has r²SCAN's prefactor, in which any other mode within 15 cm⁻¹ of zero counts as 15. The modes are the whole cell's, at the lower cutoff. Structures and charges are r²SCAN's. In, Ga and Zn count as bonded to O within 2.65, 2.35 and 2.5 Å, and to H within 2.45, 2.2 and 2.25. A bond to O is broken or made if it passes that by 0.15 Å on both sides. Coordinates are in Å from the O, the vacant site, the H or the middle of two H.", "film's_making": "The film is modelled by 8 cubic, periodic and stoichiometric cells of 162 atoms, with no surface and no hydrogen of their own. A learned potential cooled each from a melt, at 30 K/ps from 1,900 to 700 K, at no pressure. Most compositions were cooled more slowly, but those like this one then tend to crystallise. r²SCAN relaxed the cells to zero pressure, though a cube keeps a shear stress of about 1 GPa, and aged them: it put a vacancy (neutral, and +2) or a proton at each O, or a hydride beside each metal atom, relaxed, undid that and relaxed again, and kept any form that was over 0.04 eV lower with no O–O or metal–metal bond. A wider search can still find lower ones. A sputtered or ALD film isn't made so, and its structure may differ.", "known_errors": "At 34 sites r²SCAN's search was repeated with twice the effort and another seed. Of their 50 lowest barriers, 37 stayed within 0.05 eV. The rest moved by a median of 24%, and three several-fold, mostly as the defect began in another form. At the full cutoff and with opposite finite differences, 12 hops' r²SCAN prefactors moved by 0.08 of a decade (root mean square; 20%), but the harmonic approximation itself wasn't tested. Converged again in cells eight times as large, in r²SCAN at the lower cutoff, 61 barriers moved by 0.10 eV (root mean square; 12% of their mean), and most where the defect rearranges the film widely. Nine more had saddles whose filled level lay over r²SCAN's conduction edge or within 0.3 eV of it, and at least four of those ionised. Even with their electrons kept at the defect, the nine fell by 25% on average (17% in HSE06 at those structures), and two by over 75%. At the same structures, 31 r²SCAN barriers differed in VASP by 0.05 eV (root mean square; 6%). Against the RPA at the same structures, 36 barriers of defects with H were on average 12% lower in r²SCAN, and 7 to 8% in HSE06 and DD-PBE0, while HISS's scattered by 12%. For 24 of bare vacancies, the root mean square difference was 5% in HSE06 and DD-PBE0, 10% in r²SCAN and 14% in HISS.", "lab_check": "We found no measured barrier or rate that is known to be this defect's, so these values are unchecked. Models of films' anneals and transistors' drift that were built on like calculations have missed their tests against measurements.", "cell": {"atoms": "In18 Ga18 Zn36 O90", "side_Å": 12.91, "film's_density_g/cm³": 5.67}, "site": "cell 7, site 97, an O that was chosen beside its cell's widest void", "charges": [{"charge": "0", "start": {"hydrogen_is": "H₂", "hydrogen": [{"nearest_O_Å": 2.29, "its_metals": "Zn at 2.14 Å (4 O)", "other_H_Å": 0.754, "Bader_charge_e": -0.01}, {"nearest_O_Å": 2.238, "other_H_Å": 0.754, "Bader_charge_e": 0.01}]}, "search": "132 relaxations at neighbouring places, 80 NEBs and 101 saddles", "hops": [{"hop": "H₂ moves to another place", "saddles_on_the_way": 3, "at_the_highest": "a rearrangement on the way", "H_moves_Å": [2.04, 3.05], "film's_change": {"furthest_move": "In by 1.17 Å", "move_over_0.5_Å": "1 In", "bonds_broken": "2 In–O", "bonds_made": "1 In–O"}, "saddle": {"its_unstable_mode_moves_most": "In", "hydrogen": [{"nearest_O_Å": 2.384, "other_H_Å": 0.748, "Bader_charge_e": 0.01}, {"nearest_O_Å": 2.284, "other_H_Å": 0.748, "Bader_charge_e": -0.02}], "moving_O's_metals": "Ga at 1.88 Å (4 O), Zn at 2.15 Å (4 O), In at 2.22 Å (6 O)", "atoms_within_3.5_Å_of_the_moving_O_xyz": "O 0.00 0.00 0.00; Ga 0.75 0.89 -1.47; Zn -2.06 0.40 0.44; In -0.22 -2.20 -0.04; In 1.49 0.71 2.19; O -2.27 -1.57 0.25; O 2.11 1.77 -0.59; H -1.85 -0.14 -2.34; H -2.21 0.46 -2.08; O 0.00 -0.34 3.13; O 1.68 -0.12 -2.69; O -2.10 1.54 2.02; O 0.67 -2.59 -1.96; O -0.19 2.04 -2.62", "imaginary_wavenumber_cm⁻¹": 81}, "end": {"hydrogen_is": "H₂", "hydrogen": [{"nearest_O_Å": 2.256, "other_H_Å": 0.746, "Bader_charge_e": 0.02}, {"nearest_O_Å": 2.351, "other_H_Å": 0.746, "Bader_charge_e": -0.03}]}, "end_over_the_start_eV": {"r²SCAN": 0.18, "HSE06": 0.14, "DD-PBE0": 0.12, "HISS": 0.03, "HSE06, relaxed": 0.14}, "barrier_eV": {"r²SCAN": 0.33, "HSE06": 0.37, "DD-PBE0": 0.37, "HISS": 0.37, "HSE06, relaxed": 0.37}, "barrier's_range_across_methods": {"eV": 0.04, "percent_of_their_mean": 10}, "zero-point_change_eV": -0.04, "rates": {"100 °C": {"prefactor_THz": 34.0, "log10_of_the_rate_per_second": {"r²SCAN": 9.0, "HSE06": 8.6, "DD-PBE0": 8.6, "HISS": 8.5, "HSE06, relaxed": 8.6}, "range_in_decades": 0.5, "H's_rate_over_D's": 1.0}, "250 °C": {"prefactor_THz": 32.0, "log10_of_the_rate_per_second": {"r²SCAN": 10.3, "HSE06": 10.0, "DD-PBE0": 10.0, "HISS": 9.9, "HSE06, relaxed": 10.0}, "range_in_decades": 0.4, "H's_rate_over_D's": 1.0}, "400 °C": {"prefactor_THz": 31.0, "log10_of_the_rate_per_second": {"r²SCAN": 11.0, "HSE06": 10.7, "DD-PBE0": 10.7, "HISS": 10.7, "HSE06, relaxed": 10.8}, "range_in_decades": 0.3, "H's_rate_over_D's": 1.0}}}, {"hop": "from H₂ to one H on metal and a hydroxyl", "saddles_on_the_way": 1, "H_moves_Å": [2.02, 1.58], "film's_change": {"furthest_move": "O by 0.60 Å", "move_over_0.5_Å": "1 O"}, "saddle": {"its_unstable_mode_moves_most": "H", "hydrogen": [{"nearest_O_Å": 1.339, "next_O_Å": 3.06, "between_those_O_Å": 3.22, "nearest_O's_metals": "Zn at 1.93 Å (4 O), In at 2.07 Å (5 O), Zn at 2.24 Å (4 O)", "its_metals": "Zn at 1.85 Å (4 O)", "other_H_Å": 0.936, "Bader_charge_e": 0.34}, {"nearest_O_Å": 2.239, "its_metals": "Zn at 1.80 Å (4 O)", "other_H_Å": 0.936, "Bader_charge_e": -0.32}], "atoms_within_3.5_Å_of_the_moving_H_xyz": "H 0.00 0.00 0.00; H 0.88 0.30 -0.08; O -1.05 -0.69 0.46; Zn 1.02 -0.85 1.30; Zn -0.98 -2.57 0.00; Ga -1.69 2.51 0.27; O 0.81 0.15 2.95; O 0.69 -2.77 1.19; In -3.05 -0.33 0.81; O -0.39 3.06 -0.85; O -1.73 1.89 2.05; O -2.96 1.45 -0.42; O 2.81 0.77 -1.70; O 3.07 -1.36 0.88", "imaginary_wavenumber_cm⁻¹": 910}, "end": {"hydrogen_is": "one H on metal and a hydroxyl", "hydrogen": [{"nearest_O_Å": 0.968, "next_O_Å": 2.59, "between_those_O_Å": 2.9, "nearest_O's_metals": "Zn at 2.04 Å (4 O), Zn at 2.19 Å (3 O), In at 2.24 Å (5 O)", "other_H_Å": 2.696, "Bader_charge_e": 0.58}, {"nearest_O_Å": 2.379, "its_metals": "Zn at 1.63 Å (3 O), Ga at 1.79 Å (4 O)", "other_H_Å": 2.696, "Bader_charge_e": -0.43}]}, "end_over_the_start_eV": {"r²SCAN": -0.44, "HSE06": -0.5, "DD-PBE0": -0.51, "HISS": -0.5, "HSE06, relaxed": -0.5}, "barrier_eV": {"r²SCAN": 0.42, "HSE06": 0.41, "DD-PBE0": 0.42, "HISS": 0.49, "HSE06, relaxed": 0.42}, "barrier's_range_across_methods": {"eV": 0.08, "percent_of_their_mean": 18}, "zero-point_change_eV": -0.04, "rates": {"100 °C": {"prefactor_THz": 22.0, "log10_of_the_rate_per_second": {"r²SCAN": 7.7, "HSE06": 7.7, "DD-PBE0": 7.6, "HISS": 6.7, "HSE06, relaxed": 7.7}, "range_in_decades": 1.0, "H's_rate_over_D's": 3.0}, "250 °C": {"prefactor_THz": 10.0, "log10_of_the_rate_per_second": {"r²SCAN": 9.0, "HSE06": 9.0, "DD-PBE0": 8.9, "HISS": 8.3, "HSE06, relaxed": 9.0}, "range_in_decades": 0.7, "H's_rate_over_D's": 2.4}, "400 °C": {"prefactor_THz": 6.6, "log10_of_the_rate_per_second": {"r²SCAN": 9.7, "HSE06": 9.7, "DD-PBE0": 9.6, "HISS": 9.1, "HSE06, relaxed": 9.7}, "range_in_decades": 0.6, "H's_rate_over_D's": 2.2}}}, {"hop": "from H₂ to one H on metal and a hydroxyl", "saddles_on_the_way": 1, "H_moves_Å": [1.66, 1.24], "film's_change": {"furthest_move": "O by 0.94 Å", "move_over_0.5_Å": "1 O", "bonds_broken": "1 Zn–O"}, "saddle": {"its_unstable_mode_moves_most": "H", "hydrogen": [{"nearest_O_Å": 2.232, "its_metals": "Zn at 1.71 Å (3 O)", "other_H_Å": 0.948, "Bader_charge_e": -0.38}, {"nearest_O_Å": 1.288, "next_O_Å": 2.49, "between_those_O_Å": 2.76, "nearest_O's_metals": "Ga at 1.91 Å (4 O), Ga at 1.91 Å (4 O), Zn at 2.18 Å (4 O)", "other_H_Å": 0.948, "Bader_charge_e": 0.4}], "atoms_within_3.5_Å_of_the_moving_H_xyz": "H 0.00 0.00 0.00; H -0.55 -0.77 0.00; O 0.74 1.04 -0.16; O 0.73 -0.72 -2.27; Ga 1.15 1.07 -2.02; Zn -1.34 -2.13 0.67; Ga 2.45 0.71 0.61; Zn -0.88 2.42 -0.62; Ga 1.70 -1.89 -1.20; O 2.91 -0.96 -0.14; O -1.37 -1.31 2.45; O 1.16 -2.92 0.28; O 2.29 -0.03 2.30; O -2.48 1.61 -1.44; O 0.04 2.50 -2.38", "imaginary_wavenumber_cm⁻¹": 573}, "end": {"hydrogen_is": "one H on metal and a hydroxyl", "hydrogen": [{"nearest_O_Å": 2.383, "its_metals": "Zn at 1.65 Å (3 O), Ga at 1.83 Å (4 O)", "other_H_Å": 1.804, "Bader_charge_e": -0.46}, {"nearest_O_Å": 0.977, "next_O_Å": 2.58, "between_those_O_Å": 2.8, "nearest_O's_metals": "Ga at 1.97 Å (4 O), Ga at 1.97 Å (4 O), Zn at 2.43 Å (4 O)", "other_H_Å": 1.804, "Bader_charge_e": 0.59}]}, "end_over_the_start_eV": {"r²SCAN": 0.14, "HSE06": 0.1, "DD-PBE0": 0.09, "HISS": 0.09, "HSE06, relaxed": 0.1}, "barrier_eV": {"r²SCAN": 0.44, "HSE06": 0.46, "DD-PBE0": 0.47, "HISS": 0.52, "HSE06, relaxed": 0.46}, "barrier's_range_across_methods": {"eV": 0.09, "percent_of_their_mean": 19}, "zero-point_change_eV": -0.04, "rates": {"100 °C": {"prefactor_THz": 16.0, "log10_of_the_rate_per_second": {"r²SCAN": 7.3, "HSE06": 7.0, "DD-PBE0": 6.9, "HISS": 6.1, "HSE06, relaxed": 7.1}, "range_in_decades": 1.2, "H's_rate_over_D's": 2.4}, "250 °C": {"prefactor_THz": 8.4, "log10_of_the_rate_per_second": {"r²SCAN": 8.7, "HSE06": 8.5, "DD-PBE0": 8.4, "HISS": 7.9, "HSE06, relaxed": 8.5}, "range_in_decades": 0.8, "H's_rate_over_D's": 2.1}, "400 °C": {"prefactor_THz": 5.7, "log10_of_the_rate_per_second": {"r²SCAN": 9.5, "HSE06": 9.3, "DD-PBE0": 9.2, "HISS": 8.8, "HSE06, relaxed": 9.3}, "range_in_decades": 0.7, "H's_rate_over_D's": 1.9}}}], "notes": ["It also shifts to and from a neighbouring place, over less than 0.2 eV and with too low a barrier back to count as a hop."]}], "note_on_the_runs": "A run of rough relaxations has up to four, with the time of all and the steps of the longest.", "run_times": ["rough r²SCAN relaxations of a search, in our DFT code, 36 runs (164 atoms): 82 to 655 s each on 8 vCPUs (AMD EPYC, Intel Xeon).", "rough r²SCAN bands, with their saddles and descents, in our DFT code, 80 runs (164 atoms): 126 to 2,906 s each on 8 vCPUs (AMD EPYC).", "r²SCAN saddle search and single point, in our DFT code, 3 runs (164 atoms): 291 to 446 s each on 8 vCPUs (AMD EPYC).", "single points in HSE06, DD-PBE0, HISS, with the search for lower states, in our DFT code, 6 runs (164 atoms): 36 to 44 s each on one H200.", "HSE06 saddle search and single point, in our DFT code, 3 runs (164 atoms): 25 to 34 s each on one H200.", "r²SCAN relaxation and single point, in our DFT code, 3 runs (164 atoms): 178 to 236 s each on 8 vCPUs (AMD EPYC).", "HSE06 relaxation and single point, in our DFT code, 3 runs (164 atoms): 21 s each on one H200.", "the whole cell's rough r²SCAN force constants, by finite differences, in our DFT code, 4 runs (164 atoms): 159 to 168 s each on one H200."]}